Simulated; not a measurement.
{"formula": "Cs2Y2Bi2S", "space_group": "I4/mmm", "property": "orbital make-up of the electronic states", "method": {"name": "r²SCAN+rVV10, with Löwdin's projections of the states", "program": "our DFT code", "known_error": "In our tests on 61 crystals, our DFT code and VASP agreed within 0.05 eV on a centre and 1 point on a share nine times in ten, but another choice of orbitals often changes a share by 10 to 60% of itself, and typically moves a centre by 0.1 eV, or by 0.3 for an early metal's d and 0.7 for a metal's p."}, "notes": ["Our DFT code projects the states on free atoms' orbitals, made orthogonal by Löwdin's method, and our own script averages over energy, so counts and shares are approximate.", "A shell's centre is the mean energy of the middle 80% of its filled states, over all its element's atoms, and its marks are the means around their 10% and 90% points. Its count includes its share of the bonds, so a formally empty shell has one too.", "Energies are from the Fermi level, and states are counted down to −17 eV. A shell may have gaps between its marks, so its centre is a mean and needn't be a level. Weight in a distant band can pull a mark far out, and the centre too.", "Densities of states are of both spins, and are converged to about 5%, except beside narrow peaks and in dips. Those at the Fermi level are averaged over about 0.1 eV, so beside a steep edge they take in its tail.", "The empty d shell of Cs isn't projected on, though those of Ca, Sr and Ba are. So the other atoms' figures take in part of that weight, and can read up to about a fifth higher than they would beside one of those three.", "The rest of the states lies in shells that aren't named, such as most elements' outer s, or in no orbital, as between the atoms. Most metals' empty p shells aren't projected on, so their neighbours' counts and shares take in part of that weight.", "The d shell of Y is wide enough to take in part of the neighbours' states, so its weight in the filled states and at the Fermi level can be too high.", "These states are calculated without spin–orbit coupling, which would split Bi 6p and Cs 5p."], "values": {"filled_shells": {"Cs 5p": {"electrons_per_atom": 6.0, "centre_eV": -9.66, "lower_mark_eV": -10.1, "upper_mark_eV": -9.4}, "Y 4d": {"electrons_per_atom": 1.9, "centre_eV": null, "lower_mark_eV": null, "upper_mark_eV": -1.0}, "Bi 6s": {"electrons_per_atom": 1.7, "centre_eV": -10.01, "lower_mark_eV": -10.5, "upper_mark_eV": -8.9}, "Bi 6p": {"electrons_per_atom": 4.2, "centre_eV": -1.4, "lower_mark_eV": -2.4, "upper_mark_eV": -0.3}, "S 3p": {"electrons_per_atom": 4.7, "centre_eV": -4.42, "lower_mark_eV": -5.5, "upper_mark_eV": -3.5}}, "states_at_the_fermi_level_per_eV_per_atom": 0.28, "mean_states_per_eV_per_atom_in_ranges_from_the_fermi_level": {"−1.5 to 0 eV": 0.7, "−0.3 to 0 eV": 0.45, "0 to 0.3 eV": 0.11, "0 to 1.5 eV": 0.29}, "shares_at_the_fermi_level_percent": {"Bi 6p": 77, "Y 4d": 11, "S 3p": 3, "Bi 6s": 1, "the rest": 9}, "states_at_the_fermi_level_per_eV_per_atom_of_its_element": {"Y 4d": 0.11, "Bi 6s": 0.005, "Bi 6p": 0.75, "S 3p": 0.052}}, "structure": {"cell": {"a": 5.274, "c": 19.45}, "sites": [["Cs", "4e", 0, 0, 0.1828], ["Y", "4c", 0, 0.5, 0], ["Bi", "4e", 0, 0, 0.3949], ["S", "2a", 0, 0, 0]], "relaxed_in": "r²SCAN+rVV10", "starting_structure": "a guess, made by putting other elements into another crystal's structure, and relaxing or resizing it with learned potentials"}, "ground_state": {"method": "r²SCAN+rVV10", "program": "our DFT code", "energy_above_hull_meV_per_atom": 0, "magnetic_order": "none"}, "notes_on_the_results": {"notes": ["Part of Y 4d lies far down, among the s bands, which pull its lower mark down to −9.7 eV, and can pull its centre too, which comes out at −2.92 eV, so neither is given as a value.", "Within 1.5 eV of the Fermi level the density of states, per eV and atom and averaged over about 0.1 eV, is highest (2.12) at −1.30 eV. It stays above half of that from −1.53 to −1.12 eV, which reaches beyond those 1.5 eV. Within 1.5 eV of the Fermi level it is lowest (0.087) at +0.25 eV.", "The remaining notes are on the crystal's structure and ground state.", "Spin–orbit coupling takes the ground state's density of states at the Fermi level from 0.28 to 0.11 per eV per atom."]}, "run_times": {"this_property": ["Our DFT code, r²SCAN+rVV10 single point with density of states (7 atoms, 7×7×7 k-mesh, 13×13×13 k-mesh for the density of states): 36 s on 16 vCPUs (Intel Xeon)."]}}